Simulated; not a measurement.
{"title": "B dissolved in IrO₂, between its sites and at its vacancies", "series": ["B in conducting borides, oxides and phosphides, at vacancies", "B in conducting borides, oxides and phosphides, between the sites", "Light impurities in IrO₂, at Ir vacancies", "Light impurities in IrO₂, at O vacancies", "Light impurities in IrO₂, between the sites"], "method": "Plane-wave PAW DFT in VASP 6.6.1, in a neutral periodic cell of the ideal crystal, of fixed size, with no spin–orbit coupling. The supercells have no spin, though PBEsol tested the guest's main structures for a moment. The learned potentials PET-MAD-S 1.6 and PET-OMat-S 1.0 proposed structures and shaped the optimiser's steps, and give none of the values. r²SCAN relaxed them with quicker settings: a coarse 2×2×2 k-mesh, a smearing of 0.2 eV, a cutoff of 400 eV, and softer PAW datasets, some with fewer semicore shells. Those also gave the guest's force constants, by central differences with the host held still. Its final energies are single points at 500 eV, with the recommended or harder datasets, on a 5×5×5 mesh in the coarse mesh's density (Harris's energy), extrapolated from a smearing of 0.1 eV to none. For those each structure was given any symmetry that it had within 0.1 Å, and stretched to those datasets' lattice, which was relaxed at 800 eV. r²SCAN+rVV10, PBEsol and RPBE gave single points at those structures on the coarse mesh, stretched to each one's own lattice (for r²SCAN+rVV10 only to first order, by the pressure), and take r²SCAN's correction for the mesh and its force constants. Each relaxed its own gases and elements.", "search": "Each potential relaxed the guest from starts all over the crystal and within 2.8 Å of each vacancy, and shook the lowest forms. Forms with a neighbour of another element in the vacancy, and the guest at that neighbour's site, were also sought. r²SCAN screened the unlike low ones by single points, and relaxed the likeliest. A lower form can be missed, and the guest meets no other defect or guest. Twenty random cases were searched again, harder and from another seed but with the same potentials. They gave no lower interstitial, and one trap that was 0.04 eV lower. ", "definitions": "A solution energy is that of putting one guest atom in the crystal, in the lowest form found, and is positive where that costs energy. It's static unless it has the zero-point energies, of the guest and the gas alone. At a vacancy the guest may take the empty site or lie beside it, and the removed atom joins its own pure element (face-centred cubic Ir; O₂ gas), so those energies are lower in a crystal that is poor in that element, and the sites are not for one equilibrium. A binding energy is that gained when an interstitial guest meets a vacancy that is already there. A solubility is the guests per host atom in equilibrium with 1 bar of each named gas, for an ideal gas and guests that don't meet. Above about −2 it only says how far the guest's activity must fall for the solution to be dilute, and any compound that the guest forms with the host would cap it. Values at a temperature count the guest's own harmonic vibrations and its equivalent places, but not the host's vibrations, expansion, melting or changes of phase, which can be worth a decade or two. A relaxation volume is the defect's swelling of the crystal at a fixed shape: the rise in the cell's pressure times its volume, over the bulk modulus for an even scaling of the perfect crystal. A free crystal's can differ much where the crystal is anisotropic or its atoms shift under pressure, and a small one even in sign. The strain energy is roughly what the even swelling would release, and hasn't been taken off.", "known_errors": "We found no sound measurement for this sort of guest and host, so these values are unchecked. In tests, a still finer mesh moved solution and binding energies by up to 0.07 eV (6%) in eight cases, harder datasets at 600 eV by up to 0.04 eV (1%) in six, and a self-consistent density moved five solution energies by up to 0.03 eV (1%). Seventeen metals' vacancies were within 3% of a second program's. The fine mesh's own correction can be 0.6 eV (20 to 60%), so the other methods, which borrow it, aren't wholly independent. The cell's size wasn't tested. Relaxation volumes come from the coarse mesh, and were up to 12% off for five interstitials, and probably about 20% for copper's vacancy, though one doubtful test gave 50%.", "host": {"name": "IrO₂", "structure": "rutile", "space_group": "P4_2/mnm (136)", "r²SCAN lattice constants, Å": [4.505, 4.505, 3.177], "r²SCAN bulk modulus, under a uniform stretch with no relaxation, GPa": 307, "supercell": "144 sites, about 13 Å or more from their images", "formation energy, eV per atom": {"r²SCAN": -0.89, "r²SCAN+rVV10": -0.94, "PBEsol": -0.85, "RPBE": -0.58}, "r²SCAN mean Bader charges, e": {"Ir": 1.75, "O": -0.87}}, "forms": {"as an interstitial": {"solution energy, eV": {"from α-rhombohedral B": {"static": {"r²SCAN": -0.57, "r²SCAN+rVV10": -0.53, "PBEsol": 0.03, "RPBE": -0.14}}, "from B₂H₆, leaving H₂": {"static": {"r²SCAN": -0.45, "r²SCAN+rVV10": -0.49, "PBEsol": 0.08, "RPBE": 0.0}, "with zero-point energies": {"r²SCAN": -0.75, "r²SCAN+rVV10": -0.79, "PBEsol": -0.21, "RPBE": -0.29}}}, "agreement": "r²SCAN, r²SCAN+rVV10, PBEsol and RPBE put the static solution energy from α-rhombohedral B from -0.57 to 0.03 eV, a spread of 105% of r²SCAN's value, and differ on its sign.", "log₁₀ of the solubility in this form": {"under B₂H₆ and H₂": {"100 °C": {"r²SCAN": 13.1, "r²SCAN+rVV10": 13.7, "PBEsol": 5.9, "RPBE": 7.0}, "400 °C": {"r²SCAN": 9.4, "r²SCAN+rVV10": 9.7, "PBEsol": 5.3, "RPBE": 5.9}, "800 °C": {"r²SCAN": 7.7, "r²SCAN+rVV10": 7.9, "PBEsol": 5.2, "RPBE": 5.6}}}, "r²SCAN's lowest form": {"form": "The guest lies 1.82 Å from the nearest site, which is one of O.", "guest's nearest atoms' distances, Å": {"O": [1.5, 1.5, 1.5, 1.5]}, "guest's Bader charge, e": 2.39, "guest's Bader volume, Å³": 1.2, "quanta of the guest's vibrations, meV": [89, 101, 101], "relaxation volume, Å³": 8.3, "strain energy of the fixed cell, eV": 0.04, "atoms around the guest (x y z from it, Å)": "O 1.12 0.67 -0.73; O -1.12 -0.67 -0.73; O -0.67 1.12 0.73; O 0.67 -1.12 0.73; Ir -0.03 2.37 -0.84; Ir 0.03 -2.37 -0.84; Ir -2.37 -0.03 0.84; Ir 2.37 0.03 0.84; O 0.89 -1.48 -2.41; O -0.89 1.48 -2.41; O 1.48 0.89 2.41; O -1.48 -0.89 2.41; Ir 2.23 -0.05 -2.39; Ir -2.23 0.05 -2.39; Ir 0.05 2.23 2.39; Ir -0.05 -2.23 2.39; O -3.12 0.87 -0.79; O 3.12 -0.87 -0.79; O 0.87 3.12 0.79; O -0.87 -3.12 0.79"}}, "at the Ir vacancy": {"lone vacancy's formation energy, eV": {"r²SCAN": 3.89, "r²SCAN+rVV10": 3.99, "PBEsol": 3.05, "RPBE": 2.29}, "solution energy, with the making of the vacancy, eV": {"from α-rhombohedral B": {"static": {"r²SCAN": -1.46, "r²SCAN+rVV10": -1.45, "PBEsol": -1.49, "RPBE": -1.84}}, "from B₂H₆, leaving H₂": {"static": {"r²SCAN": -1.34, "r²SCAN+rVV10": -1.42, "PBEsol": -1.44, "RPBE": -1.7}, "with zero-point energies": {"r²SCAN": -1.63, "r²SCAN+rVV10": -1.71, "PBEsol": -1.72, "RPBE": -1.98}}}, "binding energy, eV": {"static": {"r²SCAN": 4.78, "r²SCAN+rVV10": 4.91, "PBEsol": 4.57, "RPBE": 3.99}, "with zero-point energies": {"r²SCAN": 4.77, "r²SCAN+rVV10": 4.91, "PBEsol": 4.56, "RPBE": 3.99}}, "agreement": "r²SCAN, r²SCAN+rVV10, PBEsol and RPBE put the static binding energy from 3.99 to 4.91 eV, a spread of 19% of r²SCAN's value.", "log₁₀ of the vacancies per host atom that would trap half of the guests": {"100 °C": {"r²SCAN": -65.3, "r²SCAN+rVV10": -67.1, "PBEsol": -62.4, "RPBE": -54.6}, "400 °C": {"r²SCAN": -36.5, "r²SCAN+rVV10": -37.5, "PBEsol": -34.9, "RPBE": -30.6}, "800 °C": {"r²SCAN": -23.2, "r²SCAN+rVV10": -23.8, "PBEsol": -22.2, "RPBE": -19.5}}, "in r²SCAN": {"form": "The guest lies 0.99 Å from the nearest site, which is one of Ir. Site with no atom of its own within 0.7 Å: Ir (1.0 Å from the guest).", "guest's nearest atoms' distances, Å": {"O": [1.39, 1.43, 1.43]}, "guest's Bader charge, e": 2.39, "guest's Bader volume, Å³": 1.6, "quanta of the guest's vibrations, meV": [69, 114, 121], "relaxation volume, Å³": -4.4, "strain energy of the fixed cell, eV": 0.01, "atoms around the guest (x y z from it, Å)": "O 0.40 1.33 0.00; O -0.06 -0.65 1.27; O -0.06 -0.65 -1.27; O 2.20 -1.35 0.00; O -1.89 1.00 1.60; O -1.89 1.00 -1.60; O -2.44 -1.34 0.00; Ir 1.28 -2.17 1.56; Ir 1.28 -2.17 -1.56; Ir 1.27 2.32 1.59; Ir 1.27 2.32 -1.59; O 0.44 -3.07 0.00; Ir -1.02 0.14 3.07; Ir -1.02 0.14 -3.07; O 2.67 0.94 1.59; O 2.67 0.94 -1.59"}}, "at the O vacancy": {"lone vacancy's formation energy, eV": {"r²SCAN": 3.6, "r²SCAN+rVV10": 3.71, "PBEsol": 3.5, "RPBE": 2.9}, "solution energy, with the making of the vacancy, eV": {"from α-rhombohedral B": {"static": {"r²SCAN": 2.43, "r²SCAN+rVV10": 2.52, "PBEsol": 2.57, "RPBE": 1.97}}, "from B₂H₆, leaving H₂": {"static": {"r²SCAN": 2.56, "r²SCAN+rVV10": 2.56, "PBEsol": 2.63, "RPBE": 2.11}, "with zero-point energies": {"r²SCAN": 2.25, "r²SCAN+rVV10": 2.25, "PBEsol": 2.32, "RPBE": 1.81}}}, "binding energy, eV": {"static": {"r²SCAN": 0.59, "r²SCAN+rVV10": 0.65, "PBEsol": 0.95, "RPBE": 0.79}, "with zero-point energies": {"r²SCAN": 0.61, "r²SCAN+rVV10": 0.67, "PBEsol": 0.97, "RPBE": 0.8}}, "agreement": "r²SCAN, r²SCAN+rVV10, PBEsol and RPBE put the static binding energy from 0.59 to 0.95 eV, a spread of 61% of r²SCAN's value.", "log₁₀ of the vacancies per host atom that would trap half of the guests": {"100 °C": {"r²SCAN": -8.7, "r²SCAN+rVV10": -9.5, "PBEsol": -13.6, "RPBE": -11.4}, "400 °C": {"r²SCAN": -5.1, "r²SCAN+rVV10": -5.6, "PBEsol": -7.8, "RPBE": -6.6}, "800 °C": {"r²SCAN": -3.4, "r²SCAN+rVV10": -3.7, "PBEsol": -5.1, "RPBE": -4.4}}, "in r²SCAN": {"form": "The guest lies 0.92 Å from the nearest site, which is one of Ir. Sites with no atom of their own within 0.7 Å: Ir (0.9 Å from the guest), O (2.7 Å from the guest). An atom of Ir (2.3 Å from the guest) lies off the sites, or shares one.", "guest's nearest atoms' distances, Å": {"O": [1.41, 1.47, 1.47]}, "guest's Bader charge, e": 2.22, "guest's Bader volume, Å³": 1.9, "quanta of the guest's vibrations, meV": [55, 98, 112], "relaxation volume, Å³": 0.5, "strain energy of the fixed cell, eV": 0.0, "atoms around the guest (x y z from it, Å)": "O -0.48 -1.32 0.00; O -0.05 0.68 1.31; O -0.05 0.68 -1.31; Ir 2.29 0.31 0.00; O 1.87 -0.91 1.63; O 1.87 -0.91 -1.63; O -2.29 1.37 0.00; Ir -1.37 2.19 1.56; Ir -1.37 2.19 -1.56; O -0.51 3.07 0.00; Ir -1.35 -2.32 1.59; Ir -1.35 -2.32 -1.59; Ir 0.91 -0.10 3.12; Ir 0.91 -0.10 -3.12; O -2.74 -0.94 1.58; O -2.74 -0.94 -1.58"}}}, "run_times": ["a perfect crystal, relaxed in r²SCAN in VASP, 4 runs (1 to 12 atoms): 86 to 685 s each on 32 vCPUs (AMD EPYC, Intel Xeon).", "a perfect crystal, relaxed in PBEsol in VASP, 3 runs (1 to 12 atoms): 42 to 514 s each on 32 vCPUs (AMD EPYC, Intel Xeon).", "a perfect crystal, relaxed in RPBE in VASP, 3 runs (1 to 12 atoms): 52 to 470 s each on 32 vCPUs (AMD EPYC).", "a perfect crystal, relaxed in r²SCAN+rVV10 in VASP, 3 runs (1 to 12 atoms): 92 to 683 s each on 32 vCPUs (AMD EPYC, Intel Xeon).", "a reference gas, relaxed in r²SCAN in VASP, with its vibrations, 3 runs (2 to 8 atoms): 197 to 926 s each on 16 vCPUs (AMD EPYC).", "a reference gas, relaxed in PBEsol in VASP, with its vibrations, 3 runs (2 to 8 atoms): 195 to 347 s each on 16 vCPUs (AMD EPYC).", "a reference gas, relaxed in RPBE in VASP, with its vibrations, 3 runs (2 to 8 atoms): 90 to 338 s each on 16 vCPUs (AMD EPYC).", "a reference gas, relaxed in r²SCAN+rVV10 in VASP, with its vibrations, 3 runs (2 to 8 atoms): 550 to 2,376 s each on 16 vCPUs (AMD EPYC).", "single points in r²SCAN and r²SCAN+rVV10 in VASP, with Bader charges by critic2, and r²SCAN's levels on the fine mesh, 10 runs (143 to 145 atoms): 5,698 to 14,109 s each on 32 vCPUs (AMD EPYC, Intel Xeon).", "a PBEsol single point in VASP, on the coarse mesh, 10 runs (143 to 145 atoms): 1,054 to 2,824 s each on 16 vCPUs (AMD EPYC, Intel Xeon).", "a RPBE single point in VASP, on the coarse mesh, 10 runs (143 to 145 atoms): 1,249 to 1,842 s each on 16 vCPUs (AMD EPYC, Intel Xeon).", "a search for forms and paths with the learned potential PET-MAD-S 1.6, which only proposes structures (145 atoms): 3,702 s on 8 vCPUs (Intel Xeon).", "a search for forms and paths with the learned potential PET-OMat-S 1.0, which only proposes structures (145 atoms): 1,539 s on 8 vCPUs (AMD EPYC).", "the choice of the next runs, with any further paths from the learned potential PET-MAD-S 1.6, 6 runs: 1 to 85 s each on 4 vCPUs (AMD EPYC, Intel Xeon).", "a r²SCAN single point in VASP, to screen a proposed structure, 41 runs (144 to 145 atoms): 808 to 4,866 s each on 16 vCPUs (AMD EPYC, Intel Xeon).", "a r²SCAN relaxation in VASP, with the guest's force constants, 6 runs (144 to 145 atoms): 2,669 to 5,521 s each on 32 vCPUs (AMD EPYC).", "a r²SCAN search for a saddle in VASP, with the guest's force constants and a descent to its ends, 5 runs (145 atoms): 4,336 to 14,520 s each on 32 vCPUs (AMD EPYC, Intel Xeon).", "PBEsol single points in VASP, with and without spin, 4 runs (144 to 145 atoms): 2,735 to 3,834 s each on 16 vCPUs (AMD EPYC, Intel Xeon).", "a search for single sites' forms with the learned potential PET-MAD-S 1.6, which only proposes structures, 2 runs (143 atoms): 1,388 to 1,789 s each on 4 vCPUs (AMD EPYC).", "a search for single sites' forms with the learned potential PET-OMat-S 1.0, which only proposes structures, 2 runs (143 atoms): 1,031 to 1,312 s each on 4 vCPUs (AMD EPYC).", "a r²SCAN relaxation in VASP, 2 runs (143 atoms): 1,878 to 2,682 s each on 32 vCPUs (AMD EPYC).", "a search for the guest's forms at a vacancy with the learned potential PET-MAD-S 1.6, which only proposes structures, 4 runs (144 atoms): 288 to 483 s each on 8 vCPUs (AMD EPYC, Intel Xeon).", "a search for the guest's forms at a vacancy with the learned potential PET-OMat-S 1.0, which only proposes structures, 2 runs (144 atoms): 139 to 231 s each on 8 vCPUs (Intel Xeon)."]}